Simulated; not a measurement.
{"property": "energy of slip along a plane", "host": "NiSi", "host_structure": "MnP-type", "slip": "slip by [0 1 0] on (1 0 1)", "series": ["The slip by [0 1 0] on (1 0 1) in MnP-type crystals", "Slip in MnP-type NiSi"], "definition": "It's the generalised stacking-fault energy: the excess over the perfect crystal, for each unit of area, as the crystal above a plane slips on that below. Its highest value is the unstable fault energy, and isn't a dislocation's Peierls barrier. On the straight path the atoms and the cell relax only along the normal. Its second half mirrors its first. On the free path they also relax sideways, at right angles to the vector. No atom relaxes along the vector, and the plane keeps its smallest cell, so a lower route may exist. This slip was chosen for its wide gap and short vector, and needn't be one that the crystal uses. Where the plane has unlike gaps between its layers of atoms, the curve is for one of them, which the structure shows.", "method": "r²SCAN, with plane waves and PAW, in a leaning periodic cell of 48 atoms with no vacuum, and one slip plane in its 23 Å. The learned potential PET-MAD mapped 143 shifts, up to 1.2 Å to either side of the straight path, in each of 3 gaps between atomic planes, and chose the gap. Its lowest route gave the free path's starts. The plane waves faded out smoothly about a cutoff of 480 eV, with Gaussian smearing of 0.2 eV, and energies are taken to zero width. It was relaxed on 10×5×1 k-points, and its energy is on 17×8×2 (generalised). The DFT code's search for lower electronic states ran on each final structure, on the coarser mesh, and included magnetic ones. PBEsol, RPBE and LDA repeated the highest points as single points on r²SCAN's structures, at 360, 360 and 360 eV. The structures were scaled by 0.998 for PBEsol, 1.016 for RPBE and 0.990 for LDA, which brings the pure host to that functional's own volume. There is no spin–orbit coupling, and no vibration or temperature. Neighbours are listed out to 2.76 Å, or to 1.22 times the nearest one's distance if that is more.", "known_errors": "The energy of slip hasn't been checked against measurements. Cells half as long again moved six curves' tops by 0.3% on average. A search on a wider grid, with about four times the points, found no lower unbroken path for any of 20 curves drawn at random.", "geometry_r2SCAN": {"vector_in_the_printed_cells_ang": [-3.345, 0.0, 0.0], "its_length_ang": 3.345, "gap_between_the_atomic_planes_ang": 1.365}, "straight_path": {"highest_energy_mJ_per_m2": {"r2SCAN": 1574, "PBEsol": 1611, "RPBE": 1362, "LDA": 1654}, "agreement": "The methods agree on the sign. They span 292, or 19% of their mean size.", "its_share_of_the_vector": 0.5, "steepest_slope_r2SCAN_GPa": 14.94, "curve_r2SCAN": {"share_of_the_vector": [0.083, 0.167, 0.25, 0.333, 0.417, 0.5], "energy_mJ_per_m2": [199, 598, 979, 1280, 1493, 1574], "restoring_stress_GPa": [12.46, 14.52, 12.16, 9.28, 5.42, 0.0], "expansion_along_the_normal_ang": [0.04, 0.12, 0.2, 0.27, 0.32, 0.34], "shortest_distance_across_the_plane_ang": ["Si–Ni 2.27", "Si–Ni 2.23", "Ni–Si 2.22", "Ni–Si 2.22", "Si–Ni 2.22", "Si–Ni 2.21"]}, "at_the_highest_point_r2SCAN": {"on_the_coarser_mesh_mJ_per_m2": 1524, "nearest_inequivalent_atoms": [{"element": "Si", "height_ang": -3.02, "neighbours_ang": "1 Ni at 2.267, 1 Ni at 2.292, 2 Ni at 2.312, 2 Ni at 2.410, 2 Si at 2.571", "bader_charge_e": 0.55}, {"element": "Si", "height_ang": -2.43, "neighbours_ang": "2 Ni at 2.237, 1 Ni at 2.254, 1 Ni at 2.360, 2 Ni at 2.402, 2 Si at 2.744", "bader_charge_e": 0.67}, {"element": "Si", "height_ang": -1.41, "neighbours_ang": "1 Ni at 2.252, 2 Ni at 2.300, 2 Ni at 2.512, 2 Si at 2.744", "bader_charge_e": 0.53}, {"element": "Si", "height_ang": -1.14, "neighbours_ang": "1 Ni at 2.215, 1 Ni at 2.260, 2 Ni at 2.307, 1 Ni at 2.344, 2 Si at 2.571", "bader_charge_e": 0.51}, {"element": "Ni", "height_ang": -0.97, "neighbours_ang": "1 Si at 2.292, 2 Si at 2.300, 2 Si at 2.307, 1 Ni at 2.448, 1 Ni at 2.597", "bader_charge_e": -0.63}, {"element": "Ni", "height_ang": -0.97, "neighbours_ang": "1 Si at 2.215, 2 Si at 2.237, 1 Si at 2.252, 1 Si at 2.260, 1 Ni at 2.523, 1 Ni at 2.586", "bader_charge_e": -0.74}], "cell_ang": [[3.345, 0.0, 0.0], [0.0, 7.559, 0.0], [-1.673, -1.945, 22.93]], "atoms_ang": ["Ni 0.836 6.433 0.717", "Ni 2.509 2.706 0.769", "Si 0.836 1.128 0.922", "Si 0.836 4.223 1.558", "Si 2.509 6.143 2.279", "Si 2.509 1.679 2.896", "Ni 0.836 0.100 3.051", "Ni 2.509 3.933 3.117", "Ni 0.836 2.329 4.462", "Ni 2.509 6.162 4.543", "Si 0.836 4.583 4.707", "Si 0.836 0.119 5.318", "Si 2.509 2.039 6.012", "Si 2.509 5.134 6.717", "Ni 0.836 3.556 6.813", "Ni 2.509 -0.171 6.871", "Ni 0.836 5.784 8.239", "Ni 2.509 2.058 8.247", "Si 0.836 0.479 8.480", "Si 0.836 3.574 9.067", "Si 2.509 5.494 10.090", "Si 2.509 1.031 10.354", "Ni 0.836 -0.548 10.528", "Ni 2.509 3.284 10.523", "Ni -0.836 1.681 12.471", "Ni 0.836 5.513 12.465", "Si -0.836 3.935 12.640", "Si -0.836 -0.529 12.903", "Si 0.836 1.391 13.927", "Si 0.836 4.486 14.514", "Ni -0.836 2.907 14.747", "Ni 0.836 -0.819 14.755", "Ni -0.836 5.136 16.123", "Ni 0.836 1.410 16.181", "Si -0.836 -0.169 16.277", "Si -0.836 2.926 16.981", "Si 0.836 4.846 17.676", "Si 0.836 0.382 18.287", "Ni -0.836 -1.196 18.451", "Ni 0.836 2.636 18.532", "Ni -0.836 1.032 19.877", "Ni 0.836 4.865 19.943", "Si -0.836 3.286 20.098", "Si -0.836 -1.178 20.715", "Si 0.836 0.742 21.435", "Si 0.836 3.837 22.072", "Ni -0.836 2.259 22.224", "Ni 0.836 -1.468 22.277"]}}, "free_path": {"highest_energy_mJ_per_m2": {"r2SCAN": 1415, "PBEsol": 1444, "RPBE": 1212, "LDA": 1514}, "agreement": "The methods agree on the sign. They span 302, or 22% of their mean size.", "its_share_of_the_vector": 0.46, "curve_r2SCAN": {"share_of_the_vector": [0.083, 0.167, 0.25, 0.333, 0.417, 0.46, 0.5, 0.583, 0.667, 0.75, 0.833, 0.917], "energy_mJ_per_m2": [196, 567, 908, 1187, 1389, 1415, 1411, 1389, 1187, 908, 567, 196], "restoring_stress_GPa": [12.06, 12.97, 11.03, 9.01, 4.33, -0.12, 0.0, -4.33, -9.01, -11.03, -12.97, -12.06], "expansion_along_the_normal_ang": [0.04, 0.12, 0.2, 0.25, 0.25, 0.21, 0.2, 0.25, 0.25, 0.2, 0.12, 0.04], "move_to_the_side_ang": [0.05, 0.18, 0.32, 0.43, 0.64, 0.89, 0.93, 0.64, 0.43, 0.32, 0.18, 0.05], "shortest_distance_across_the_plane_ang": ["Si–Ni 2.27", "Si–Ni 2.22", "Si–Ni 2.20", "Si–Ni 2.19", "Si–Ni 2.17", "Si–Ni 2.15", "Si–Ni 2.14", "Si–Ni 2.17", "Si–Ni 2.19", "Si–Ni 2.20", "Si–Ni 2.22", "Si–Ni 2.27"]}, "at_the_highest_point_r2SCAN": {"on_the_coarser_mesh_mJ_per_m2": 1359, "nearest_inequivalent_atoms": [{"element": "Si", "height_ang": -3.01, "neighbours_ang": "1 Ni at 2.244, 2 Ni at 2.331, 2 Ni at 2.368, 2 Si at 2.478, 1 Ni at 2.528", "bader_charge_e": 0.43}, {"element": "Si", "height_ang": -2.34, "neighbours_ang": "2 Ni at 2.241, 1 Ni at 2.264, 1 Ni at 2.322, 2 Ni at 2.416, 2 Si at 2.686", "bader_charge_e": 0.64}, {"element": "Si", "height_ang": -1.36, "neighbours_ang": "1 Ni at 2.283, 2 Ni at 2.357, 2 Ni at 2.460, 1 Ni at 2.672, 2 Si at 2.686", "bader_charge_e": 0.43}, {"element": "Si", "height_ang": -1.25, "neighbours_ang": "1 Ni at 2.148, 1 Ni at 2.234, 1 Ni at 2.286, 2 Ni at 2.337, 2 Si at 2.478", "bader_charge_e": 0.5}, {"element": "Ni", "height_ang": -0.89, "neighbours_ang": "1 Si at 2.148, 2 Si at 2.241, 2 Si at 2.284, 1 Ni at 2.563, 1 Ni at 2.682", "bader_charge_e": -0.77}, {"element": "Ni", "height_ang": -0.7, "neighbours_ang": "2 Si at 2.337, 2 Si at 2.357, 1 Si at 2.528, 1 Ni at 2.661, 1 Si at 2.673, 1 Ni at 2.682, 1 Ni at 2.711, 1 Si at 2.835, 1 Ni at 2.844", "bader_charge_e": -0.34}], "cell_ang": [[3.345, 0.0, 0.0], [0.0, 7.559, 0.0], [-1.539, -2.832, 22.805]], "atoms_ang": ["Ni 0.836 6.479 0.833", "Ni 2.509 2.758 0.883", "Si 0.836 1.178 1.035", "Si 0.836 4.269 1.674", "Si 2.509 6.186 2.393", "Si 2.509 1.728 3.006", "Ni 0.836 0.145 3.159", "Ni 2.509 3.983 3.237", "Ni 0.836 2.381 4.580", "Ni 2.509 6.197 4.660", "Si 0.836 4.628 4.829", "Si 0.836 0.167 5.418", "Si 2.509 2.080 6.120", "Si 2.509 5.177 6.833", "Ni 0.836 3.595 6.948", "Ni 2.509 -0.136 6.979", "Ni 0.836 5.791 8.417", "Ni 2.509 2.086 8.362", "Si 0.836 0.473 8.541", "Si 0.836 3.609 9.211", "Si 2.509 5.468 10.193", "Si 2.509 0.974 10.300", "Ni 0.836 -0.563 10.846", "Ni 2.509 3.232 10.655", "Ni -0.702 0.944 12.443", "Ni 0.970 4.740 12.253", "Si -0.702 3.203 12.798", "Si -0.702 -1.292 12.906", "Si 0.970 0.568 13.887", "Si 0.970 3.704 14.557", "Ni -0.702 2.091 14.736", "Ni 0.970 -1.615 14.681", "Ni -0.702 4.313 16.119", "Ni 0.970 0.582 16.150", "Si -0.702 -1.000 16.265", "Si -0.702 2.097 16.977", "Si 0.970 4.010 17.680", "Si 0.970 -0.451 18.270", "Ni -0.702 -2.020 18.438", "Ni 0.970 1.796 18.518", "Ni -0.702 0.194 19.861", "Ni 0.970 4.032 19.939", "Si -0.702 2.449 20.092", "Si -0.702 -2.009 20.705", "Si 0.970 -0.092 21.424", "Si 0.970 2.999 22.063", "Ni -0.702 1.419 22.215", "Ni 0.970 -2.303 22.265"]}}, "perfect_crystal_r2SCAN": {"space_group": "Pnma (62)", "unstrained_cell_to_which_the_indices_refer": {"a_ang": 5.111, "b_ang": 3.345, "c_ang": 5.57, "alpha": 90.0, "beta": 90.0, "gamma": 90.0}, "bulk_modulus_at_fixed_shape_and_sites_GPa": 191, "atoms": [{"element": "Ni", "neighbours_ang": "1 Si at 2.264, 2 Si at 2.305, 1 Si at 2.365, 2 Si at 2.390, 2 Ni at 2.644, 2 Ni at 2.689", "bader_charge_e": -0.53}, {"element": "Si", "neighbours_ang": "1 Ni at 2.264, 2 Ni at 2.305, 1 Ni at 2.365, 2 Ni at 2.390, 2 Si at 2.646", "bader_charge_e": 0.53}]}, "run_times": ["r²SCAN relaxation of the perfect crystal, in the DFT code (8 atoms): 127 s on 8 vCPUs (AMD EPYC).", "a search of paths of slip on the learned potential PET-MAD (24 atoms): 182 s on 16 vCPUs (AMD EPYC).", "r²SCAN single points of the perfect crystal, in the DFT code (48 atoms): 218 s on 8 vCPUs (AMD EPYC).", "r²SCAN relaxations and single points along a slip, in the DFT code, 19 runs (48 atoms): 219 to 563 s each on 16 vCPUs (AMD EPYC).", "PBEsol search for the perfect crystal's volume, in the DFT code (8 atoms): 15 s on 8 vCPUs (AMD EPYC).", "PBEsol single points on r²SCAN's structures, in the DFT code (48 atoms): 204 s on 16 vCPUs (AMD EPYC).", "RPBE search for the perfect crystal's volume, in the DFT code (8 atoms): 28 s on 8 vCPUs (AMD EPYC).", "RPBE single points on r²SCAN's structures, in the DFT code (48 atoms): 225 s on 16 vCPUs (AMD EPYC).", "LDA search for the perfect crystal's volume, in the DFT code (8 atoms): 21 s on 8 vCPUs (AMD EPYC).", "LDA single points on r²SCAN's structures, in the DFT code (48 atoms): 220 s on 16 vCPUs (AMD EPYC)."]}